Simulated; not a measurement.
{"reaction": "HfCpCl3 + Si(OH)(NH2)3 → Hf(OSi(NH2)3)CpCl2 + HCl", "site": "Si(OH)(NH2)3 stands for a silanol on nitride. The surface is silicon nitride.", "what": "Exchange. It breaks Hf–Cl and H–O, and makes Hf–O and H–Cl.", "abbreviations": {"Cp": "cyclopentadienyl, C5H5"}, "about": "In area-selective deposition, unwanted growth often starts at a few sites or flaws of the surface that should stay bare. This is one first reaction at such a site, of a precursor, a fragment of one, an inhibitor, a co-reactant or a by-product. The second reactant is a small molecule that stands for one site of a surface, and its other groups only cap the bonds that would go on into the solid. It's free in the gas, so it lacks the solid's stiffness, crowding and neighbouring sites, and a cap that bends round and binds can set a value or a trend. Each molecule is taken as a monomer, though some dimerise, as many of Al's do. The entropies and rates are those of two free molecules, so they don't give a chance of sticking to a surface. The reaction was listed by rule, so the same pair may react faster in another way, and its molecules may never have been made. A complex may be held by a cap, and needn't be the lowest. Formulas show which atoms were joined at the start, and no multiple bonds.", "method": {"program": "PySCF 2.15.1, in Gaussian basis sets with density fitting. Elements beyond Kr have scalar-relativistic core potentials, and lighter ones no relativity.", "search": "The learned potential OrbMol-v2 searched each molecule's shapes, conformers and spins. It sought the path from random guesses with the bonds half made, and by drawing the free molecules together, and followed each saddle down on both sides. Isomers of one complex are taken to interconvert freely.", "structures": "The lowest few forms of each molecule and the lowest path's saddles were relaxed in ωB97X-D3(BJ), in def2-TZVP with def2-SVP on C and H. So were that path's intermediates, and the reactants' complex and the deepest one where the potential binds them by over 34 kJ/mol, in one whole spin. That functional also gave the harmonic vibrations (by finite differences), the dipoles, the Mayer bond orders and the Hirshfeld charges, whose free atoms are spherical, spin-restricted Hartree–Fock ones.", "energies": "Single points on those structures in def2-TZVPD, with no counterpoise correction. ωB97M-V is the main method, and each molecule has the spin that is lowest in it. Open shells are unrestricted, and so is a singlet saddle, pair's complex or molecule with a partly filled d shell, where ωB97X-D3(BJ) finds that lower. Those states were tested for stability only in that functional, from which the others start. The d⁰ molecules of Cr, Ru and Os were tested too, unless a doubt says otherwise, but are taken as open shells only where all four functionals prefer that by 8 kJ/mol or more, since exact exchange favours it. Other singlet molecules are restricted and untested. r²SCAN has no exact exchange, and usually puts barriers too low. Spin–orbit coupling is left out, but for the levels of free O, OH and halogen atoms, which are from separate first-order PBE0 runs in our DFT code.", "thermal_terms": "Ideal gases at 1 bar, of rigid rotors with unscaled harmonic vibrations, each in one conformer. The entropy of modes under about 100 cm⁻¹ is damped by Grimme's formula. All the methods share these terms.", "rates": "Transition-state theory from the free reactants over each saddle, with Eckart's tunnelling. That is in series with their meeting, as hard spheres 5 Å across, and with the products' parting, by detailed balance with such a meeting (or for a single product, with its falling apart at kT/h). They're forward rates, in the limit of high pressure, with any complex in a steady state. An error of 10 kJ/mol changes one eightfold at 300 °C. The shared entropies' error can be tenfold too, and isn't in the spread."}, "known_errors": ["Against measurements on small molecules, ωB97M-V missed three of our five marks. Its reaction enthalpies are off by 7 kJ/mol on average (8%) in 27 cases with no transition metal, which passed, and by 20 (24%) in 14 with one, which missed. Its 16 rates of abstraction are off threefold on average, which passed. Its 12 other rates are off twentyfold, and their changes between like cases by 106%, which missed. The worst are its only two of transition metals: Ti(NMe2)4 with NH3 is ten million times too slow, for no known reason, and Fe(CO)4 with H2, which changes spin, 20,000 times too fast. Its 20 activation energies are off by 7 kJ/mol (42%), which missed. In that order CCSD(T), which lacks that Ti case, is off by 6%, 16%, elevenfold, eightfold and 21%. Four more cases have no calculated rate. Nearly all the rates are of silanes and germanes, and none is of Mo, W, Ru, Rh or Ir, nor of an exchange between centres, a silylation, an addition to an oxo or a transfer of O.", "In 47 random cases with a rate, most of them small, a separate search from other random starts gave one over ten times higher in 1 (2%), by 300,000 times, and over ten times lower in 2.", "DFT refines only the potential's lowest saddle for a stage, unless that fails. ", "No site's model was checked against a measurement on a surface. So a small difference between two sites may be chance."], "molecules": {"HfCpCl3": {"spin": "singlet", "reacting_bonds": ["Hf–Cl 2.35 Å, order 1.10"], "charges_e": ["Hf +0.56"], "dipole_D": 4.32, "symmetry_number": 1}, "Si(OH)(NH2)3": {"spin": "singlet", "reacting_bonds": ["H–O 0.96 Å, order 0.94"], "dipole_D": 1.44, "symmetry_number": 1}, "Hf(OSi(NH2)3)CpCl2": {"search": "This form is from a further search, which drew its ligands' loose donor atoms to the metal. It's 16 kJ/mol under the first search's in ωB97M-V, from which the path was sought.", "spin": "singlet", "reacting_bonds": ["Hf–O 2.00 Å, order 0.95"], "charges_e": ["Hf +0.60"], "dipole_D": 3.16, "symmetry_number": 1}, "HCl": {"spin": "singlet", "reacting_bonds": ["H–Cl 1.28 Å, order 0.99"], "dipole_D": 1.26, "symmetry_number": 1}}, "reaction_enthalpy_at_298_K_kJ_mol": {"ωB97M-V": -21.4, "PW6B95-D3(BJ)": -21.5, "PBE0-D3(BJ)": -15.1, "r²SCAN-D4": -15.0, "range": "6.5 kJ/mol, 36% of their mean size", "signs": "agree"}, "of_which_zero_point_kJ_mol": -5.2, "reaction_entropy_at_298_K_J_mol_K": -67.4, "ωB97M-V_reaction_free_energy_at_1_bar_kJ_mol": {"100 °C": 4.2, "200 °C": 11.6, "300 °C": 18.9, "400 °C": 26.4}, "paths": [{"whole_spin": "singlet", "tries": 224, "path": "The lowest found. A lower one may exist.", "stages": [{"imaginary_mode_cm-1": "115i", "enthalpy_over_the_free_reactants_at_298_K_kJ_mol": {"ωB97M-V": -34.3, "PW6B95-D3(BJ)": -36.8, "PBE0-D3(BJ)": -32.8, "r²SCAN-D4": -34.8, "range": "4.0 kJ/mol, 12% of their mean size", "signs": "agree"}, "of_which_zero_point_kJ_mol": -1.0, "entropy_at_298_K_J_mol_K": -227.4, "parting": ["Hf–Cl 3.19 Å, order 0.28", "H–O 1.52 Å, order 0.15"], "forming": ["Hf–O 2.11 Å, order 0.70", "H–Cl 1.37 Å, order 0.77"], "other_bonds_between_the_two": ["Hf–N 2.37 Å, order 0.45"], "charge_on_the_first_reactants_atoms_e": -0.07, "structure_Å": "Hf 0.00 0.00 0.00; C -1.52 -1.84 -0.71; H -1.19 -2.85 -0.51; C -2.27 -1.01 0.17; H -2.61 -1.28 1.16; C -2.43 0.25 -0.46; H -2.92 1.12 -0.02; C -1.81 0.19 -1.73; H -1.75 1.01 -2.45; C -1.25 -1.09 -1.89; H -0.66 -1.44 -2.74; Cl 0.15 -2.20 2.30; Cl 0.39 2.21 -0.88; Cl 1.76 -1.37 -0.93; N 1.84 0.69 1.33; H 2.37 -0.14 1.60; H 2.46 1.33 0.85; Si 0.72 1.31 2.56; N 0.78 3.00 2.48; H 0.76 3.45 1.57; H 0.31 3.55 3.18; N 0.98 0.84 4.17; H 0.71 -0.06 4.52; H 1.67 1.30 4.75; O -0.58 0.51 1.96; H -0.39 -0.94 2.38"}], "lowest_complexes_found": [{"what": "the reactants' complex", "enthalpy_over_the_free_reactants_at_298_K_kJ_mol": {"ωB97M-V": -108.0, "PW6B95-D3(BJ)": -109.0, "PBE0-D3(BJ)": -97.4, "r²SCAN-D4": -94.5, "range": "14.5 kJ/mol, 14% of their mean size", "signs": "agree"}, "entropy_at_298_K_J_mol_K": -220.7, "parting": ["Hf–Cl 2.51 Å, order 0.87", "H–O 0.97 Å, order 0.90"], "forming": ["Hf–O 2.35 Å, order 0.33", "H–Cl 2.72 Å, order 0.00"], "other_bonds_between_the_two": ["Hf–N 2.37 Å, order 0.43"], "charge_on_the_first_reactants_atoms_e": -0.33}]}], "rates": {"°C": [100, 200, 300, 400], "log10_rate_constant_cm3_per_molecule_and_s": {"ωB97M-V": [-13.6, -14.5, -15.1, -15.5], "PW6B95-D3(BJ)": [-13.2, -14.2, -14.8, -15.3], "PBE0-D3(BJ)": [-13.8, -14.7, -15.2, -15.6], "r²SCAN-D4": [-13.5, -14.4, -15.0, -15.4], "range": [0.6, 0.5, 0.4, 0.3]}, "ωB97M-V_log10_chance_per_collision": [-4.0, -5.0, -5.6, -6.0], "ωB97M-V_limited_at_300_°C_by": "a saddle", "ωB97M-V_tunnelling_factor_at_the_highest_saddle": [1.0, 1.0, 1.0, 1.0]}, "doubts": ["Some of these results are doubtful; see the notes after them."], "notes_on_the_results": {"doubts": ["In the product the new group has bent back and binds the metal again (Hf–N 2.40 Å, order 0.39), which lowers its enthalpy and entropy. A surface may not allow that, unless it's by a neighbouring group of the site itself.", "The highest saddle is also held by another of the model's groups (Hf–N 2.37 Å, order 0.45). Unless that is a neighbouring group of the site itself, a surface may not offer it, so the saddle may lie too low.", "Its highest saddle lies below the free reactants in electronic energy, where transition-state theory overstates the rate. No barrier was sought on the way into the complex before it."]}, "run_times": ["search over shapes, conformers and spins, with the learned potential OrbMol-v2, 4 runs (2 to 24 atoms): 10 to 350 s each on 4 vCPUs (AMD EPYC, Intel Xeon).", "ωB97X-D3(BJ) relaxations and vibrations, and single points in four functionals, in PySCF, 2 runs (12 to 14 atoms): 212 to 1,043 s each on 8 vCPUs (AMD EPYC).", "ωB97X-D3(BJ) relaxations and vibrations, and single points in four functionals, in PySCF, 2 runs (24 atoms): 3,268 to 8,856 s each on 16 vCPUs (AMD EPYC, Intel Xeon).", "ωB97X-D3(BJ) relaxations and vibrations, and single points in four functionals, in PySCF (2 atoms): 8 s on 4 vCPUs (AMD EPYC).", "search for a reaction's path, with the learned potential OrbMol-v2, 2 runs (26 atoms): 1,162 to 1,279 s each on 16 vCPUs (AMD EPYC).", "ωB97X-D3(BJ) saddle search and vibrations, and single points in four functionals, in PySCF (26 atoms): 4,025 s on 32 vCPUs (Intel Xeon).", "ωB97X-D3(BJ) relaxation of a complex, its vibrations, and single points in four functionals, in PySCF (26 atoms): 2,311 s on 32 vCPUs (AMD EPYC).", "search for forms with a further donor on the metal, with the learned potential OrbMol-v2 (24 atoms): 76 s on 8 vCPUs (Intel Xeon)."]}